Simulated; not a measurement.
{"material": "Fd-3m HfW₂(111) on R3m Sb₂TeSe₂(0001)", "family": "metals on semiconductors and insulators", "design": {"substrate": "Sb2TeSe2", "film": "HfW2", "fit": 1}, "method": "One abrupt interface between two stoichiometric slabs in vacuum, at 0 K, with the film strained to the substrate. Indices are on the axes of each space group's standard setting. Each crystal was relaxed beforehand in r²SCAN+rVV10 in VASP. The learned potential PET-MAD ranked its faces and endings, and with D3 chose the arrangement, and but for magnetic metals and some other magnets set the film's thinning and inner displacements and each slab's far face, which DFT holds as they are. r²SCAN+rVV10 in our DFT code (PAW, 480 eV, dipole correction) relaxed up to 6 Å on each side of the interface, and the same atoms of each slab alone, for up to three pairs of endings. The values are those of the pair with the highest work of separation less the cost of its two cuts, which is the potential's less what the bare slabs gain in DFT. Band edges are those of the unstrained bulk crystals in HSE06, plus any spin–orbit shift, lined up by the atoms' potentials in each slab's middle, and followed to the interface along any field there. The spin–orbit shifts of Sb₂TeSe₂ are HSE06's own, on that build. They're how far the whole zone's edges move, against the mean potential, when the coupling is turned on. A bare slab's levels follow its field only until a band edge reaches the Fermi level, but the dipole follows it all the way, as the joined cell's levels do.", "check_against_measurements": {"summary": "The barriers were compared with published measurements on 249 pairs, whatever face was measured and with a pair's two barriers related by its measured gap, and were 0.45 eV off for electrons and 0.53 for holes (root mean square), with the largest misses on wide gaps. Their differences between two substrates under one metal beat predicting none, though for electrons only narrowly without the gaps of over 5 eV, but those between two metals on one substrate didn't: they were 0.44 eV off against 0.38, though 70% of those measured at 0.2 eV or more had the right sign. The works were compared with those of 62 pairs, mostly from liquid drops on ceramics or glass and then raised by 28% (the median by which the solid metals' calculated surface energies exceed their liquids' measured surface tensions), and were 0.76 J/m² too high on average, most of all on nitrides, SiC and diamond, and their differences were worse than predicting none (1.04 against 0.54 J/m²). The dipole is unchecked. Where two metals' barriers were calculated to differ by 0.65 eV or more, the measured difference was typically a third of that, so a ranking of metals is the calculation's, and may not hold in real contacts. The 25 electron barriers that were calculated at 0.6 eV or less, with 1.5 eV or more for holes, were 0.5 eV too low on average. About a fifth of the library was added after this comparison: most of its magnets, ordered alloys and semimetals, every crystal of over 24 atoms, and those with Pr, Nd or a noble gas. Eleven electron barriers with those metals, seven of them Cr's, were then 0.77 eV off, or 0.43 without Cr on BN, which was 2.2 eV too low. Three more were stopped unfinished.", "properties": {"electron barrier": {"bar": "missed, with an error in a change of substrate of 0.63 eV, against a bar of 0.40 and 1.31 for predicting no change", "least_change_taken_as_resolved": "0.65 eV"}, "hole barrier": {"bar": "missed, with an error in a change of substrate of 0.80 eV, against a bar of 0.40 and 1.71 for predicting no change", "least_change_taken_as_resolved": "0.8 eV"}}, "failed": {"a barrier's change between two metals on one substrate": "an error of 0.44 eV, against a bar of 0.40 and 0.38 for predicting no change", "work of separation": "an error in a change of 1.04 J/m², against a bar of 0.45 and 0.54 for predicting no change"}}, "known_limit": "Against measurements of liquid metals on crystals with a gap, this method's works of separation did worse than predicting no change. They are those of ideal, clean faces, and can be many times the measured ones, above all on diamond, SiC and nitrides. Our DFT code often warns that a k-mesh, which is shifted off Γ, lacks the crystal's symmetry. For 107 bulk crystals with that warning, the HSE06 gaps were within 0.1 eV of VASP's. Its effect on the slabs is untested.", "warnings": ["Nothing tests how far the two crystals would react in time, or whether this interface could be grown. Other faces, endings or oxygen contents can give very different values."], "caution": "Some of these results are doubtful; see the notes after them.", "substrate": {"formula": "Sb2TeSe2", "space_group": "R3m", "lattice_lengths_A": [4.113, 4.113, 29.757], "face": "(0001)", "cells_in_the_ending": 1, "outer_planes_before_relaxing": "Te, Sb at 1.8 Å", "on_the_relaxed_bare_face": "each element's outermost atom lies at a depth of 0.0 Å for Te, 1.8 Å for Sb and 3.6 Å for Se", "hse06_gap_eV": 0.33, "r2scan_rvv10_gap_without_spin_orbit_coupling_eV": 0.57, "spin_orbit_coupling_included": true, "bare_ionisation_energy_eV": null, "bare_electron_affinity_eV": null}, "film": {"formula": "HfW2", "space_group": "Fd-3m", "lattice_lengths_A": [7.558, 7.558, 7.558], "face": "(111)", "cells_in_the_ending": 1, "outer_planes_before_relaxing": "Hf, W at 0.5 Å, Hf at 1.1 Å, W₃ at 2.7 Å", "on_the_relaxed_bare_face": "each element's outermost atom lies at a depth of 0.0 Å for Hf and 0.5 Å for W", "note": "The lattice lengths are the unstrained crystal's, and the bare levels the strained film's.", "bare_work_function_eV": 3.68}, "fit": "4 cells of HfW₂(111) on 7 of Sb₂TeSe₂(0001), with [01-1] along [41-50], in 102.6 Å² and 177 atoms; the film is strained by +1.8% and +1.8% in the plane and −1.1% along its normal", "values": {"electron_barrier_eV": 0.03, "hole_barrier_eV": 0.3, "work_of_separation_J_per_m2": 2.6, "shortest_distance_across_A": 2.71, "interface_dipole_eV": -0.97}, "standard_errors": {"electron_barrier_eV": 0.12, "hole_barrier_eV": 0.12, "interface_dipole_eV": 0.78, "shortest_distance_across_A": 0.01}, "definitions": {"electron_barrier_eV": "The substrate's conduction edge less the Fermi level.", "hole_barrier_eV": "The Fermi level less the substrate's valence edge.", "work_of_separation_J_per_m2": "The energy to part the interface into two relaxed slabs, with the film still strained.", "shortest_distance_across_A": "The shortest distance between an atom of the substrate and one of the film.", "interface_dipole_eV": "How far joining raises the film's levels against the substrate's, from where a common vacuum level puts them.", "standard_errors": "Rough allowances for tied endings, a field in a slab, charge in r²SCAN's bands or a semimetal's gap on the k-mesh. They aren't statistical, and leave out the method's own error."}, "search": ["the learned potential PET-MAD, with D3's dispersion, relaxed 48 placings of 3 pairs of endings, and has a work of separation of 2.52 J/m² for this one", "Sb₂TeSe₂ ends, before relaxing and in one cell of its face, in Te, Sb at 1.8 Å", "HfW₂ ends, before relaxing and in one cell of its face, in Hf, W at 0.5 Å, Hf at 1.1 Å, W₃ at 2.7 Å"], "other_endings": null, "bonding": "shortest distance across 2.71 Å (W–Te, the film's atom first); contacts within 1.17 times their covalent radii and 0.7 Å of both atoms' shortest: W–Te 6.8 per nm² at 2.71–2.99 Å, Hf–Te 13.6 per nm² at 2.79–3.25 Å, Hf–Sb 1.9 per nm² at 2.97–3.30 Å", "structure": {"cell_A": [[-2.057, 10.687, 0.0], [-8.227, -7.125, 0.0], [0.0, 0.0, 53.76]], "symbols": "Se Sb Se Sb Te Se Sb Se Sb Te Se Sb Se Sb Te Se Sb Se Sb Te Se Sb Se Sb Te Se Sb Se Sb Te Se Sb Se Sb Te Se Sb Se Sb Te Se Sb Se Sb Te Se Sb Se Sb Te Se Sb Se Sb Te Se Sb Se Sb Te Se Sb Se Sb Te Se Sb Se Sb Te Se Sb Se Sb Te Se Sb Se Sb Te Se Sb Se Sb Te Se Sb Se Sb Te Se Sb Se Sb Te Se Sb Se Sb Te Se Sb Se Sb Te W W W Hf W Hf W W W Hf W Hf W W W Hf W Hf W W W Hf W Hf W W W Hf W Hf W W W Hf W Hf W W W Hf W Hf W W W Hf W Hf W W W Hf W Hf W W W Hf W Hf W W W Hf W Hf W W W Hf W Hf", "substrate_atoms": 105, "positions_from_the_learned_potential_A": [[-6.17, -1.19, 6.67], [-4.11, -0.0, 8.16], [-4.11, -2.37, 9.99], [-6.17, -1.19, 11.84], [-6.17, -3.56, 13.61], [-4.11, -2.37, 16.6], [-6.17, -1.19, 18.11], [-6.17, -3.56, 19.91], [-4.11, -2.37, 21.76], [-6.17, -1.19, 23.53], [-6.17, -3.56, 26.52], [-4.11, -2.37, 28.03], [-6.18, -1.2, 29.93], [-3.59, 5.52, 33.5], [-3.9, -3.1, 34.52], [-8.22, 2.37, 6.67], [-6.17, 3.56, 8.16], [-6.16, 1.19, 9.99], [-8.23, 2.37, 11.84], [-8.23, 0.0, 13.61], [-6.17, 1.19, 16.6], [-8.23, 2.37, 18.11], [-8.23, 0.0, 19.91], [-6.17, 1.19, 21.76], [-8.23, 2.37, 23.53], [-8.23, 0.0, 26.52], [-6.17, 1.19, 28.03], [-8.21, 2.42, 29.73], [-4.06, 0.02, 31.29], [-6.26, -0.64, 33.84], [-4.11, 2.37, 6.67], [-2.05, 3.56, 8.16], [-2.05, 1.19, 9.99], [-4.11, 2.37, 11.84], [-4.11, 0.0, 13.61], [-2.06, 1.19, 16.6], [-4.11, 2.37, 18.11], [-4.11, 0.0, 19.91], [-2.06, 1.19, 21.76], [-4.11, 2.37, 23.53], [-4.11, 0.0, 26.52], [-2.06, 1.19, 28.03], [-4.12, 2.28, 29.89], [-7.79, -6.64, 31.74], [-1.84, 0.62, 33.81], [-6.17, 5.94, 6.67], [-4.11, 7.12, 8.16], [-4.11, 4.75, 9.99], [-6.17, 5.94, 11.84], [-6.17, 3.56, 13.61], [-4.11, 4.75, 16.6], [-6.17, 5.94, 18.11], [-6.17, 3.56, 19.91], [-4.11, 4.75, 21.76], [-6.17, 5.94, 23.53], [-6.17, 3.56, 26.52], [-4.11, 4.75, 28.03], [-6.08, 5.93, 29.7], [-1.56, 4.22, 31.85], [-4.68, 2.48, 34.44], [-8.22, -4.75, 6.67], [-6.17, -3.56, 8.16], [-8.22, 4.75, 9.99], [-8.23, -4.75, 11.84], [-10.28, 3.56, 13.61], [-8.23, 4.75, 16.6], [-8.23, -4.75, 18.11], [-10.28, 3.56, 19.91], [-8.23, 4.75, 21.76], [-8.23, -4.75, 23.53], [-10.28, 3.56, 26.52], [-8.23, 4.75, 28.03], [-8.26, -4.86, 29.74], [-6.0, 4.54, 31.91], [-8.14, 3.37, 34.52], [-2.05, 5.94, 6.67], [-8.22, -0.0, 8.16], [-8.22, -2.37, 9.99], [-2.06, 5.94, 11.84], [-2.06, 3.56, 13.61], [-8.23, -2.37, 16.6], [-2.06, 5.94, 18.11], [-2.06, 3.56, 19.91], [-8.23, -2.37, 21.76], [-2.06, 5.94, 23.53], [-2.06, 3.56, 26.52], [-8.23, -2.37, 28.03], [-2.1, 5.96, 29.74], [-6.13, -4.44, 32.67], [-8.65, -3.41, 34.62], [-2.05, -1.19, 6.67], [-10.28, 3.56, 8.16], [-2.05, 8.31, 9.99], [-2.06, -1.19, 11.84], [-4.11, 7.12, 13.61], [-2.06, 8.31, 16.6], [-2.06, -1.19, 18.11], [-4.11, 7.12, 19.91], [-2.06, 8.31, 21.76], [-2.06, -1.19, 23.53], [-4.11, 7.12, 26.52], [-2.06, 8.31, 28.03], [-2.12, -1.18, 29.84], [-8.29, -0.46, 31.75], [-2.19, 8.01, 33.81], [-3.61, 6.89, 47.09], [-5.71, 5.08, 47.09], [-4.18, -2.88, 47.09], [-6.22, -4.69, 45.65], [-5.19, 6.6, 45.03], [-6.22, 3.63, 44.52], [-6.73, 6.3, 42.88], [-8.79, 4.52, 42.88], [-4.16, 5.41, 42.88], [-6.22, 3.63, 41.25], [-6.22, -4.68, 40.7], [-5.19, 6.59, 40.19], [-7.76, -4.97, 38.5], [-5.7, -3.18, 38.5], [-7.26, 4.84, 38.53], [-5.16, 6.51, 37.05], [-2.09, 7.19, 36.41], [-6.18, -4.65, 35.89], [-6.7, -2.01, 47.09], [-8.8, -3.83, 47.09], [-9.33, -1.1, 47.09], [-3.13, 4.22, 45.65], [-8.28, -2.31, 45.03], [-1.08, 1.84, 44.52], [-1.59, 4.52, 42.88], [-3.65, 2.74, 42.88], [-7.25, -3.5, 42.88], [-1.08, 1.85, 41.25], [-3.13, 4.21, 40.72], [-8.26, -2.3, 40.2], [-4.65, 3.91, 38.56], [-2.59, 5.68, 38.58], [-2.07, 3.0, 38.55], [-8.25, -2.21, 37.11], [-5.24, -1.59, 36.36], [-3.06, 4.21, 36.08], [-2.58, 1.55, 47.09], [-4.68, -0.27, 47.09], [-5.21, 2.46, 47.09], [-7.25, 0.66, 45.65], [-4.16, 1.25, 45.03], [-5.19, -1.72, 44.52], [-5.7, 0.95, 42.88], [-7.76, -0.83, 42.88], [-3.13, 0.06, 42.88], [-5.19, -1.72, 41.25], [-7.24, 0.66, 40.71], [-4.16, 1.24, 40.18], [-8.79, 0.4, 38.55], [-6.73, 2.18, 38.54], [-6.22, -0.48, 38.52], [-4.14, 1.22, 37.03], [-1.1, 1.73, 36.35], [-7.32, 0.8, 36.0], [-7.72, 3.33, 47.09], [-9.82, 1.51, 47.09], [-8.3, -6.44, 47.09], [-2.1, -1.12, 45.65], [-9.3, 3.03, 45.03], [-2.1, 7.19, 44.52], [-2.62, 9.86, 42.88], [-4.68, 8.08, 42.88], [-8.27, 1.84, 42.88], [-2.1, 7.19, 41.25], [-2.11, -1.13, 40.71], [-9.31, 3.04, 40.19], [-3.66, -1.45, 38.52], [-1.61, 0.33, 38.52], [-3.15, 8.35, 38.54], [-9.36, 3.06, 37.09], [-6.18, 3.7, 36.42], [-2.09, -1.24, 35.94]], "relaxed_positions_A": [[-6.17, -1.19, 6.67], [-4.11, -0.0, 8.16], [-4.11, -2.37, 9.99], [-6.17, -1.19, 11.84], [-6.17, -3.56, 13.61], [-4.11, -2.37, 16.6], [-6.17, -1.19, 18.11], [-6.17, -3.56, 19.91], [-4.11, -2.37, 21.76], [-6.17, -1.19, 23.53], [-6.17, -3.56, 26.52], [-4.11, -2.37, 28.03], [-6.14, -1.22, 29.97], [-3.58, 5.54, 33.52], [-3.94, -3.12, 34.55], [-8.22, 2.37, 6.67], [-6.17, 3.56, 8.16], [-6.16, 1.19, 9.99], [-8.23, 2.37, 11.84], [-8.23, 0.0, 13.61], [-6.17, 1.19, 16.6], [-8.23, 2.37, 18.11], [-8.23, 0.0, 19.91], [-6.17, 1.19, 21.76], [-8.23, 2.37, 23.53], [-8.23, 0.0, 26.52], [-6.17, 1.19, 28.03], [-8.21, 2.44, 29.8], [-4.06, 0.03, 31.21], [-6.22, -0.57, 33.8], [-4.11, 2.37, 6.67], [-2.05, 3.56, 8.16], [-2.05, 1.19, 9.99], [-4.11, 2.37, 11.84], [-4.11, 0.0, 13.61], [-2.06, 1.19, 16.6], [-4.11, 2.37, 18.11], [-4.11, 0.0, 19.91], [-2.06, 1.19, 21.76], [-4.11, 2.37, 23.53], [-4.11, 0.0, 26.52], [-2.06, 1.19, 28.03], [-4.11, 2.31, 29.9], [-7.79, -6.7, 31.6], [-1.84, 0.61, 33.91], [-6.17, 5.94, 6.67], [-4.11, 7.12, 8.16], [-4.11, 4.75, 9.99], [-6.17, 5.94, 11.84], [-6.17, 3.56, 13.61], [-4.11, 4.75, 16.6], [-6.17, 5.94, 18.11], [-6.17, 3.56, 19.91], [-4.11, 4.75, 21.76], [-6.17, 5.94, 23.53], [-6.17, 3.56, 26.52], [-4.11, 4.75, 28.03], [-6.08, 5.96, 29.74], [-1.55, 4.27, 31.87], [-4.69, 2.47, 34.5], [-8.22, -4.75, 6.67], [-6.17, -3.56, 8.16], [-8.22, 4.75, 9.99], [-8.23, -4.75, 11.84], [-10.28, 3.56, 13.61], [-8.23, 4.75, 16.6], [-8.23, -4.75, 18.11], [-10.28, 3.56, 19.91], [-8.23, 4.75, 21.76], [-8.23, -4.75, 23.53], [-10.28, 3.56, 26.52], [-8.23, 4.75, 28.03], [-8.27, -4.84, 29.78], [-6.01, 4.5, 31.88], [-8.14, 3.36, 34.54], [-2.05, 5.94, 6.67], [-8.22, -0.0, 8.16], [-8.22, -2.37, 9.99], [-2.06, 5.94, 11.84], [-2.06, 3.56, 13.61], [-8.23, -2.37, 16.6], [-2.06, 5.94, 18.11], [-2.06, 3.56, 19.91], [-8.23, -2.37, 21.76], [-2.06, 5.94, 23.53], [-2.06, 3.56, 26.52], [-8.23, -2.37, 28.03], [-2.12, 5.96, 29.73], [-6.13, -4.5, 32.66], [-8.6, -3.38, 34.64], [-2.05, -1.19, 6.67], [-10.28, 3.56, 8.16], [-2.05, 8.31, 9.99], [-2.06, -1.19, 11.84], [-4.11, 7.12, 13.61], [-2.06, 8.31, 16.6], [-2.06, -1.19, 18.11], [-4.11, 7.12, 19.91], [-2.06, 8.31, 21.76], [-2.06, -1.19, 23.53], [-4.11, 7.12, 26.52], [-2.06, 8.31, 28.03], [-2.12, -1.19, 29.89], [-8.28, -0.43, 31.78], [-2.24, 8.02, 33.84], [-3.61, 6.89, 47.11], [-5.72, 5.07, 47.11], [-4.19, -2.88, 47.11], [-6.22, -4.69, 45.67], [-5.19, 6.59, 45.05], [-6.22, 3.62, 44.54], [-6.74, 6.29, 42.9], [-8.79, 4.52, 42.9], [-4.16, 5.4, 42.9], [-6.22, 3.62, 41.28], [-6.22, -4.68, 40.73], [-5.19, 6.59, 40.22], [-7.77, -4.97, 38.56], [-5.7, -3.19, 38.56], [-7.26, 4.82, 38.57], [-5.17, 6.52, 37.09], [-2.07, 7.18, 36.41], [-6.19, -4.71, 35.95], [-6.7, -2.02, 47.11], [-8.8, -3.83, 47.11], [-9.33, -1.1, 47.11], [-3.14, 4.22, 45.67], [-8.28, -2.31, 45.05], [-1.08, 1.84, 44.54], [-1.59, 4.51, 42.9], [-3.65, 2.73, 42.9], [-7.25, -3.5, 42.9], [-1.08, 1.84, 41.28], [-3.13, 4.21, 40.75], [-8.27, -2.31, 40.23], [-4.67, 3.9, 38.6], [-2.61, 5.7, 38.61], [-2.08, 3.01, 38.59], [-8.26, -2.25, 37.17], [-5.24, -1.64, 36.42], [-3.08, 4.21, 36.13], [-2.59, 1.55, 47.11], [-4.69, -0.27, 47.11], [-5.22, 2.46, 47.11], [-7.25, 0.65, 45.67], [-4.17, 1.25, 45.05], [-5.19, -1.72, 44.54], [-5.71, 0.95, 42.9], [-7.76, -0.83, 42.9], [-3.14, 0.06, 42.9], [-5.19, -1.72, 41.28], [-7.25, 0.66, 40.74], [-4.16, 1.24, 40.21], [-8.8, 0.38, 38.58], [-6.73, 2.16, 38.6], [-6.22, -0.51, 38.58], [-4.14, 1.23, 37.09], [-1.06, 1.78, 36.38], [-7.27, 0.74, 36.05], [-7.73, 3.33, 47.11], [-9.83, 1.51, 47.11], [-8.3, -6.45, 47.11], [-2.11, -1.13, 45.67], [-9.31, 3.03, 45.05], [-2.11, 7.18, 44.54], [-2.62, 9.86, 42.9], [-4.68, 8.08, 42.9], [-8.28, 1.84, 42.9], [-2.11, 7.19, 41.28], [-2.11, -1.13, 40.73], [-9.31, 3.04, 40.22], [-3.66, -1.44, 38.57], [-1.6, 0.34, 38.57], [-3.14, 8.35, 38.57], [-9.33, 3.05, 37.13], [-6.19, 3.68, 36.45], [-2.1, -1.21, 36.02]], "largest_force_eV_per_A": 0.058}, "notes_on_the_results": {"warnings": ["The slab of Sb₂TeSe₂ carries a field, by which its levels are put 0.38 eV lower at the interface than in its middle. The values are less sure for that.", "In the slab of Sb₂TeSe₂, the elements' potentials have shifted from the bulk's by amounts that differ by 0.32 eV, and their mean places its edges.", "Alone, the slab of Sb₂TeSe₂ has states deep in its gap, as a face that isn't fully reconstructed does. Its bare levels, the dipole and the work may therefore be far from a real surface's, and so may the line-up where the crystals hardly bond.", "Spin–orbit coupling may close or invert Sb₂TeSe₂'s gap, so its edges may be out by a few tenths of an eV.", "The joined cell has rearranged, moving an atom of Te in Sb₂TeSe₂ by 2.6 Å, and another search could end elsewhere.", "The crystals have begun to react or mix, and the values include that. These atoms have lost at least half of their shortest bonds to their own crystal, and are bonded to the other: 1 Sb of Sb₂TeSe₂ (from Se to Hf).", "The comparison with measurements had no search of the whole zone, and took every spin–orbit shift from r²SCAN, so it doesn't test how the edges of Sb₂TeSe₂ are found here.", "Another pair of endings ties with the first, in this ranking or in the potential's alone, so its values could have come first."], "why_null": "Values of bare_ionisation_energy_eV, bare_electron_affinity_eV and other_endings that aren't known to be sound are left out."}, "run_times": ["structure search with the learned potential PET-MAD and D3 (177 atoms): 455 s on 16 vCPUs (AMD EPYC).", "r²SCAN+rVV10 potentials and edges of a bulk crystal in our DFT code (5 atoms): 6 s on 16 vCPUs (AMD EPYC).", "HSE06 band edges of a bulk crystal in our DFT code (5 atoms): 21 s on 16 vCPUs (Intel Xeon).", "r²SCAN+rVV10 relaxation of a slab in our DFT code, 7 runs (72 to 177 atoms): 151 to 2,860 s each on 16 vCPUs (AMD EPYC, Intel Xeon).", "r²SCAN+rVV10 single point of a slab in our DFT code, 3 runs (177 atoms): 504 to 682 s each on 60 vCPUs (Intel Xeon).", "r²SCAN+rVV10 single point of a slab in our DFT code, 4 runs (72 to 105 atoms): 153 to 453 s each on 16 vCPUs (Intel Xeon).", "HSE06 band edges of Sb₂TeSe₂, at listed points and over the zone, in our DFT code (5 atoms): 22 s on 16 vCPUs (Intel Xeon).", "HSE06 band edges of Sb₂TeSe₂ over the zone, without and with spin–orbit coupling, each started from r²SCAN, in our DFT code (5 atoms): 251 s on 16 vCPUs (Intel Xeon)."]}